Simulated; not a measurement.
{"series": "The ideal strength of C11b crystals in uniaxial strain normal to (0 0 1)", "what_changes": "the crystal", "about": "These values are gathered from the members' own records, and the series may have further members that aren't given here. A pair of members is compared in the methods that have both. The methods disagree on it if two put it in opposite orders, each by more than any stated margin, and it's otherwise too close to tell if one is within that margin. Signs are counted likewise. A percentage is null where the mean size is within the margin. Agreement between methods doesn't show that they're right.", "quantities": [{"quantity": "the peak stress, in GPa", "methods_and_checks": ["The ideal strength is the first peak of the true stress against the engineering strain, along a path that keeps the cell's periodicity and the symmetry that the load leaves. It is an upper bound for a crystal with no defects, and real ones usually fail far below it. Each functional followed its own path in VASP 6.6.1 (a patched build). Values of this sort haven't been checked against measurements."], "members": [{"member": "C11b MoSi2", "note": "In r²SCAN the path becomes unstable at about 10.9% strain and 34.1 GPa, which is 90% of its highest stress, by a soft phonon at q = (0.5, 0.5, 0). Beyond that the crystal would leave this path. It may fail there, or turn into a less symmetric form that carries more, which wasn't followed.", "r2SCAN": 37.9, "PBEsol": 37.3, "RPBE": 33.9}, {"member": "C11b WSi2", "note": "In r²SCAN the path becomes unstable at about 10.4% strain and 35.6 GPa, which is 90% of its highest stress, by a soft phonon at q = (0.5, 0.5, 0). Beyond that the crystal would leave this path. It may fail there, or turn into a less symmetric form that carries more, which wasn't followed.", "r2SCAN": 39.5, "PBEsol": 38.3, "RPBE": 35.0}], "agreement": {"margin": 0.2, "all methods": {"on_each_member's_sign": {"agree": 2, "disagree": 0}, "on_each_pair's_order": {"agree": 1, "disagree": 0}}, "PBEsol against r2SCAN": {"on_each_member's_sign": {"agree": 2, "disagree": 0}, "on_each_pair's_order": {"agree": 1, "disagree": 0}, "mean_difference": -0.9, "mean_absolute_difference_as_percent_of_the_mean_size": 2.3, "mean_absolute_difference_in_changes_between_members_as_percent_of_their_mean_size": 37.5}, "RPBE against r2SCAN": {"on_each_member's_sign": {"agree": 2, "disagree": 0}, "on_each_pair's_order": {"agree": 1, "disagree": 0}, "mean_difference": -4.25, "mean_absolute_difference_as_percent_of_the_mean_size": 11.0, "mean_absolute_difference_in_changes_between_members_as_percent_of_their_mean_size": 31.2}}}, {"quantity": "the strain at the peak, in per cent", "methods_and_checks": ["The ideal strength is the first peak of the true stress against the engineering strain, along a path that keeps the cell's periodicity and the symmetry that the load leaves. It is an upper bound for a crystal with no defects, and real ones usually fail far below it. Each functional followed its own path in VASP 6.6.1 (a patched build). Values of this sort haven't been checked against measurements."], "members": [{"member": "C11b MoSi2", "note": "In r²SCAN the path becomes unstable at about 10.9% strain and 34.1 GPa, which is 90% of its highest stress, by a soft phonon at q = (0.5, 0.5, 0). Beyond that the crystal would leave this path. It may fail there, or turn into a less symmetric form that carries more, which wasn't followed.", "r2SCAN": 18.0, "PBEsol": 18.0, "RPBE": 18.0}, {"member": "C11b WSi2", "note": "In r²SCAN the path becomes unstable at about 10.4% strain and 35.6 GPa, which is 90% of its highest stress, by a soft phonon at q = (0.5, 0.5, 0). Beyond that the crystal would leave this path. It may fail there, or turn into a less symmetric form that carries more, which wasn't followed.", "r2SCAN": 15.0, "PBEsol": 18.0, "RPBE": 16.3}], "agreement": {"margin": 2.0, "all methods": {"on_each_member's_sign": {"agree": 2, "disagree": 0}, "on_each_pair's_order": {"agree": 0, "disagree": 0, "too_close_to_tell": 1}}, "PBEsol against r2SCAN": {"on_each_member's_sign": {"agree": 2, "disagree": 0}, "on_each_pair's_order": {"agree": 0, "disagree": 0, "too_close_to_tell": 1}, "mean_difference": 1.5, "mean_absolute_difference_as_percent_of_the_mean_size": 9.1, "mean_absolute_difference_in_changes_between_members_as_percent_of_their_mean_size": 100.0}, "RPBE against r2SCAN": {"on_each_member's_sign": {"agree": 2, "disagree": 0}, "on_each_pair's_order": {"agree": 0, "disagree": 0, "too_close_to_tell": 1}, "mean_difference": 0.65, "mean_absolute_difference_as_percent_of_the_mean_size": 3.9, "mean_absolute_difference_in_changes_between_members_as_percent_of_their_mean_size": 43.3}}}]}